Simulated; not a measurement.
{"series": "Ru clusters on bare tetragonal W₂N(001), of the β-Mo₂N type", "what_changes": "the number of atoms", "about": "These values are gathered from the members' own records, and the series may have further members that aren't given here. A pair of members is compared in the methods that have both. The methods disagree on it if two put it in opposite orders, each by more than any stated margin, and it's otherwise too close to tell if one is within that margin. Signs are counted likewise. A percentage is null where the mean size is within the margin. Agreement between methods doesn't show that they're right.", "quantities": [{"quantity": "binding of the last atom, against a lone adatom, in eV", "methods_and_checks": ["Slab DFT in our DFT code, on the lowest flat and heaped clusters that a search with learned potentials and DFT found. Each semilocal method relaxed those, and any hybrid's or VASP's values are single points. A positive binding is a gain. One that breaks or much stretches a bond of the slab counts as reacted, and is used only where no other was found, or where most clusters react. A cluster is heaped if an atom sits on top of others, or stands over 1.2 Å above one and clearly further from the slab, so an upright one counts. Any other is called flat, and can be tilted, puckered or even three-dimensional. Either may be a saddle. This method missed our own marks against measurements. In r²SCAN+rVV10, dimers' binding on metals had a median error of 47% (0.09 eV; always guessing the measured median gives 34%), too strong in 6 of 14, with the right sign in 10 of 11 changes over 0.1 eV. Lone atoms' binding, nearly all on metals, had a median error of 26% (0.53 eV; always guessing the measured median gives 15%), too strong in 21 of 26, with the right sign in 48 of 62 changes over 0.1 eV. Whether the flat cluster of six is the lower gave the observed wetting in 50 of 59 pairs, and wrongly said 'wets' in 9 and 'does not wet' in 0, while guessing that metals alone are wetted gets 50. No nitride, silica or passivated face was among these. The search can miss a form's lowest cluster, and the slab, its mesh or a sheet's cell can be too small. A search of twice the effort from another seed, on 25 random pairs whose surface mostly stays intact, ended over 0.1 eV lower for 8 of 129 structures and as much higher for 1 (by at most 1.2 eV, or 11% of that one's binding against free atoms). It found 6 forms that the first hadn't, and missed 3. With a denser mesh (and a metal one layer thicker) or a wider sheet, the binding per atom of 12 clusters of four against free atoms moved by at most 0.09 eV (2%). Heaped less flat moved by at most 0.11 eV (10% of its mean size), but for one case whose new search missed the lowest heap, by 2.0 eV."], "members": [{"member": "2 atoms", "note": "A reacted structure lies 1.8 eV lower in PBEsol. Its own record lists doubts.", "PBEsol": -0.29, "r²SCAN+rVV10": -0.2, "RPBE": -0.62}, {"member": "3 atoms", "note": "A reacted structure lies 2.8 eV lower in PBEsol. Its own record lists doubts.", "PBEsol": 0.59, "r²SCAN+rVV10": 0.46, "RPBE": 0.26}, {"member": "4 atoms", "note": "A reacted structure lies 2.6 eV lower in PBEsol. Its own record lists doubts.", "PBEsol": 0.52, "r²SCAN+rVV10": 0.47, "RPBE": 0.49}, {"member": "5 atoms", "note": "A reacted structure lies 2.6 eV lower in PBEsol. Its own record lists doubts.", "PBEsol": 0.71, "r²SCAN+rVV10": 0.81, "RPBE": 0.35}, {"member": "6 atoms", "note": "Its flat form's atoms differ in height by 1.1 Å, so that form isn't a level layer. A reacted structure lies 2.2 eV lower in PBEsol. Its own record lists doubts.", "PBEsol": -0.24, "r²SCAN+rVV10": -0.4, "RPBE": -0.21}], "agreement": {"margin": 0.05, "all methods": {"on_each_member's_sign": {"agree": 5, "disagree": 0}, "on_each_pair's_order": {"agree": 7, "disagree": 3}}, "r²SCAN+rVV10 against PBEsol": {"on_each_member's_sign": {"agree": 5, "disagree": 0}, "on_each_pair's_order": {"agree": 8, "disagree": 0, "too_close_to_tell": 2}, "mean_difference": -0.03, "mean_absolute_difference_as_percent_of_the_mean_size": 22.6, "mean_absolute_difference_in_changes_between_members_as_percent_of_their_mean_size": 26.1}, "RPBE against PBEsol": {"on_each_member's_sign": {"agree": 5, "disagree": 0}, "on_each_pair's_order": {"agree": 7, "disagree": 2, "too_close_to_tell": 1}, "mean_difference": -0.204, "mean_absolute_difference_as_percent_of_the_mean_size": 46.0, "mean_absolute_difference_in_changes_between_members_as_percent_of_their_mean_size": 38.2}}}, {"quantity": "energy per atom over the bulk metal, in eV", "methods_and_checks": ["Slab DFT in our DFT code, on the lowest flat and heaped clusters that a search with learned potentials and DFT found. Each semilocal method relaxed those, and any hybrid's or VASP's values are single points. A positive binding is a gain. One that breaks or much stretches a bond of the slab counts as reacted, and is used only where no other was found, or where most clusters react. A cluster is heaped if an atom sits on top of others, or stands over 1.2 Å above one and clearly further from the slab, so an upright one counts. Any other is called flat, and can be tilted, puckered or even three-dimensional. Either may be a saddle. This method missed our own marks against measurements. In r²SCAN+rVV10, dimers' binding on metals had a median error of 47% (0.09 eV; always guessing the measured median gives 34%), too strong in 6 of 14, with the right sign in 10 of 11 changes over 0.1 eV. Lone atoms' binding, nearly all on metals, had a median error of 26% (0.53 eV; always guessing the measured median gives 15%), too strong in 21 of 26, with the right sign in 48 of 62 changes over 0.1 eV. Whether the flat cluster of six is the lower gave the observed wetting in 50 of 59 pairs, and wrongly said 'wets' in 9 and 'does not wet' in 0, while guessing that metals alone are wetted gets 50. No nitride, silica or passivated face was among these. The search can miss a form's lowest cluster, and the slab, its mesh or a sheet's cell can be too small. A search of twice the effort from another seed, on 25 random pairs whose surface mostly stays intact, ended over 0.1 eV lower for 8 of 129 structures and as much higher for 1 (by at most 1.2 eV, or 11% of that one's binding against free atoms). It found 6 forms that the first hadn't, and missed 3. With a denser mesh (and a metal one layer thicker) or a wider sheet, the binding per atom of 12 clusters of four against free atoms moved by at most 0.09 eV (2%). Heaped less flat moved by at most 0.11 eV (10% of its mean size), but for one case whose new search missed the lowest heap, by 2.0 eV."], "members": [{"member": "2 atoms", "note": "A reacted structure lies 1.8 eV lower in PBEsol. Its own record lists doubts.", "PBEsol": 1.3, "r²SCAN+rVV10": 1.15, "RPBE": 1.17}, {"member": "3 atoms", "note": "A reacted structure lies 2.8 eV lower in PBEsol. Its own record lists doubts.", "PBEsol": 1.05, "r²SCAN+rVV10": 0.96, "RPBE": 0.98}, {"member": "4 atoms", "note": "A reacted structure lies 2.6 eV lower in PBEsol. Its own record lists doubts.", "PBEsol": 0.95, "r²SCAN+rVV10": 0.86, "RPBE": 0.83}, {"member": "5 atoms", "note": "A reacted structure lies 2.6 eV lower in PBEsol. Its own record lists doubts.", "PBEsol": 0.84, "r²SCAN+rVV10": 0.74, "RPBE": 0.77}, {"member": "6 atoms", "note": "Its flat form's atoms differ in height by 1.1 Å, so that form isn't a level layer. A reacted structure lies 2.2 eV lower in PBEsol. Its own record lists doubts.", "PBEsol": 0.94, "r²SCAN+rVV10": 0.86, "RPBE": 0.82}], "agreement": {"margin": 0.04, "all methods": {"on_each_member's_sign": {"agree": 5, "disagree": 0}, "on_each_pair's_order": {"agree": 9, "disagree": 0, "too_close_to_tell": 1}}, "r²SCAN+rVV10 against PBEsol": {"on_each_member's_sign": {"agree": 5, "disagree": 0}, "on_each_pair's_order": {"agree": 9, "disagree": 0, "too_close_to_tell": 1}, "mean_difference": -0.102, "mean_absolute_difference_as_percent_of_the_mean_size": 10.0, "mean_absolute_difference_in_changes_between_members_as_percent_of_their_mean_size": 14.6}, "RPBE against PBEsol": {"on_each_member's_sign": {"agree": 5, "disagree": 0}, "on_each_pair's_order": {"agree": 9, "disagree": 0, "too_close_to_tell": 1}, "mean_difference": -0.102, "mean_absolute_difference_as_percent_of_the_mean_size": 10.0, "mean_absolute_difference_in_changes_between_members_as_percent_of_their_mean_size": 16.5}}}, {"quantity": "heaped less flat, for the whole cluster (positive if flat is lower), in eV", "methods_and_checks": ["Slab DFT in our DFT code, on the lowest flat and heaped clusters that a search with learned potentials and DFT found. Each semilocal method relaxed those, and any hybrid's or VASP's values are single points. A positive binding is a gain. One that breaks or much stretches a bond of the slab counts as reacted, and is used only where no other was found, or where most clusters react. A cluster is heaped if an atom sits on top of others, or stands over 1.2 Å above one and clearly further from the slab, so an upright one counts. Any other is called flat, and can be tilted, puckered or even three-dimensional. Either may be a saddle. This method missed our own marks against measurements. In r²SCAN+rVV10, dimers' binding on metals had a median error of 47% (0.09 eV; always guessing the measured median gives 34%), too strong in 6 of 14, with the right sign in 10 of 11 changes over 0.1 eV. Lone atoms' binding, nearly all on metals, had a median error of 26% (0.53 eV; always guessing the measured median gives 15%), too strong in 21 of 26, with the right sign in 48 of 62 changes over 0.1 eV. Whether the flat cluster of six is the lower gave the observed wetting in 50 of 59 pairs, and wrongly said 'wets' in 9 and 'does not wet' in 0, while guessing that metals alone are wetted gets 50. No nitride, silica or passivated face was among these. The search can miss a form's lowest cluster, and the slab, its mesh or a sheet's cell can be too small. A search of twice the effort from another seed, on 25 random pairs whose surface mostly stays intact, ended over 0.1 eV lower for 8 of 129 structures and as much higher for 1 (by at most 1.2 eV, or 11% of that one's binding against free atoms). It found 6 forms that the first hadn't, and missed 3. With a denser mesh (and a metal one layer thicker) or a wider sheet, the binding per atom of 12 clusters of four against free atoms moved by at most 0.09 eV (2%). Heaped less flat moved by at most 0.11 eV (10% of its mean size), but for one case whose new search missed the lowest heap, by 2.0 eV."], "members": [{"member": "4 atoms", "note": "A reacted structure lies 2.6 eV lower in PBEsol. Its own record lists doubts.", "PBEsol": 0.98, "r²SCAN+rVV10": 0.91, "RPBE": 0.65}, {"member": "5 atoms", "note": "A reacted structure lies 2.6 eV lower in PBEsol. Its own record lists doubts.", "PBEsol": 0.88, "r²SCAN+rVV10": 1.03, "RPBE": 0.49}, {"member": "6 atoms", "note": "Its flat form's atoms differ in height by 1.1 Å, so that form isn't a level layer. A reacted structure lies 2.2 eV lower in PBEsol. Its own record lists doubts.", "PBEsol": 0.13, "r²SCAN+rVV10": 0.12, "RPBE": -0.02}], "agreement": {"margin": 0.05, "all methods": {"on_each_member's_sign": {"agree": 2, "disagree": 0, "too_close_to_tell": 1}, "on_each_pair's_order": {"agree": 2, "disagree": 1}}, "r²SCAN+rVV10 against PBEsol": {"on_each_member's_sign": {"agree": 3, "disagree": 0}, "on_each_pair's_order": {"agree": 2, "disagree": 1}, "mean_difference": 0.0233, "mean_absolute_difference_as_percent_of_the_mean_size": 11.6, "mean_absolute_difference_in_changes_between_members_as_percent_of_their_mean_size": 25.9}, "RPBE against PBEsol": {"on_each_member's_sign": {"agree": 2, "disagree": 0, "too_close_to_tell": 1}, "on_each_pair's_order": {"agree": 3, "disagree": 0}, "mean_difference": -0.29, "mean_absolute_difference_as_percent_of_the_mean_size": 43.7, "mean_absolute_difference_in_changes_between_members_as_percent_of_their_mean_size": 28.2}}}]}